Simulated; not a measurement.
{"reaction": "MnCp2 + SiH4 → Mn(SiH3)Cp + CpH", "what": "Silylation in the gas: the SiH3 of SiH4 takes the place of Cp on Mn, and that leaves with its H.", "abbreviations": {"CpH": "cyclopentadiene, C5H6", "Cp": "cyclopentadienyl, C5H5"}, "about": "One reaction of two uncharged molecules in the gas. The first is a precursor for atomic layer or chemical vapour deposition, a fragment of one or the product of its earlier exchanges, and the other a co-reactant, etchant, by-product or radical that it may meet. Such reactions run where doses overlap, and are only analogues of those on a surface. The reaction was listed by rule, so the same pair may react faster in another way, and its molecules may never have been made. Each is taken as a monomer, though some, such as BH3 and many of Al's, dimerise. Formulas show which atoms are joined, and no multiple bonds.", "method": {"program": "PySCF 2.15.1, in Gaussian basis sets with density fitting. Elements beyond Kr have scalar-relativistic core potentials, and lighter ones no relativity.", "search": "The learned potential OrbMol-v2 searched each molecule's shapes, conformers and spins. It sought the path from random guesses with the bonds half made, and by drawing the free molecules together, and followed each saddle down on both sides. Isomers of one complex are taken to interconvert freely.", "structures": "The lowest few forms of each molecule and the lowest path's saddles were relaxed in ωB97X-D3(BJ), in def2-TZVP with def2-SVP on C and H. So were that path's intermediates, and the reactants' complex and the deepest one where the potential binds them by over 34 kJ/mol, in one whole spin. That functional also gave the harmonic vibrations (by finite differences), the dipoles, the Mayer bond orders and the Hirshfeld charges, whose free atoms are spherical, spin-restricted Hartree–Fock ones.", "energies": "Single points on those structures in def2-TZVPD, with no counterpoise correction. ωB97M-V is the main method, and each molecule has the spin that is lowest in it. Open shells are unrestricted, and so is a singlet saddle, pair's complex or molecule with a partly filled d shell, where ωB97X-D3(BJ) finds that lower. Those states were tested for stability only in that functional, from which the others start. The d⁰ molecules of Cr, Ru and Os were tested too, unless a doubt says otherwise, but are taken as open shells only where all four functionals prefer that by 8 kJ/mol or more, since exact exchange favours it. Other singlet molecules are restricted and untested. r²SCAN has no exact exchange, and usually puts barriers too low. Spin–orbit coupling is left out, but for the levels of free O, OH and halogen atoms, which are from separate first-order PBE0 runs in our DFT code.", "thermal_terms": "Ideal gases at 1 bar, of rigid rotors with unscaled harmonic vibrations, each in one conformer. The entropy of modes under about 100 cm⁻¹ is damped by Grimme's formula. All the methods share these terms.", "rates": "Transition-state theory from the free reactants over each saddle, with Eckart's tunnelling. That is in series with their meeting, as hard spheres 5 Å across, and with the products' parting, by detailed balance with such a meeting (or for a single product, with its falling apart at kT/h). They're forward rates, in the limit of high pressure, with any complex in a steady state. An error of 10 kJ/mol changes one eightfold at 300 °C. The shared entropies' error can be tenfold too, and isn't in the spread."}, "known_errors": ["Against measurements on small molecules, ωB97M-V missed three of our five marks. Its reaction enthalpies are off by 7 kJ/mol on average (8%) in 27 cases with no transition metal, which passed, and by 20 (24%) in 14 with one, which missed. Its 16 rates of abstraction are off threefold on average, which passed. Its 12 other rates are off twentyfold, and their changes between like cases by 106%, which missed. The worst are its only two of transition metals: Ti(NMe2)4 with NH3 is ten million times too slow, for no known reason, and Fe(CO)4 with H2, which changes spin, 20,000 times too fast. Its 20 activation energies are off by 7 kJ/mol (42%), which missed. In that order CCSD(T), which lacks that Ti case, is off by 6%, 16%, elevenfold, eightfold and 21%. Four more cases have no calculated rate. Nearly all the rates are of silanes and germanes, and none is of Mo, W, Ru, Rh or Ir, nor of an exchange between centres, a silylation, an addition to an oxo or a transfer of O.", "In 47 random cases with a rate, most of them small, a separate search from other random starts gave one over ten times higher in 1 (2%), by 300,000 times, and over ten times lower in 2.", "DFT refines only the potential's lowest saddle for a stage, unless that fails. "], "molecules": {"MnCp2": {"spin": "sextet", "other_spins_over_it_kJ_mol": {"doublet": {"ωB97M-V": 12.3, "PW6B95-D3(BJ)": 16.5, "PBE0-D3(BJ)": 40.4, "r²SCAN-D4": -11.2}}, "reacting_bonds": ["Mn–C 2.39 Å, order 0.28; summed over that group's 5 donor atoms, 1.41"], "charges_e": ["Mn +0.37"], "dipole_D": 0.06, "symmetry_number": 10}, "SiH4": {"spin": "singlet", "reacting_bonds": ["H–Si 1.48 Å, order 0.96"], "dipole_D": 0.0, "symmetry_number": 12}, "Mn(SiH3)Cp": {"spin": "sextet", "reacting_bonds": ["Mn–Si 2.50 Å, order 0.94"], "charges_e": ["Mn +0.34"], "dipole_D": 2.88, "symmetry_number": 5}, "CpH": {"spin": "singlet", "reacting_bonds": ["H–C 1.11 Å, order 0.92"], "dipole_D": 0.49, "symmetry_number": 2}}, "reaction_enthalpy_at_298_K_kJ_mol": {"ωB97M-V": 101.4, "PW6B95-D3(BJ)": 103.2, "PBE0-D3(BJ)": 87.5, "r²SCAN-D4": 94.9, "range": "15.7 kJ/mol, 16% of their mean size", "signs": "agree"}, "of_which_zero_point_kJ_mol": 7.9, "reaction_entropy_at_298_K_J_mol_K": 34.9, "ωB97M-V_reaction_free_energy_at_1_bar_kJ_mol": {"100 °C": 88.2, "200 °C": 84.3, "300 °C": 80.5, "400 °C": 76.7}, "paths": [{"whole_spin": "sextet", "tries": 144, "path": "The lowest found. A lower one may exist.", "stages": [{"saddle_between": "the reactants' complex and the products' complex, by descents on the potential, whose saddle is like this one", "imaginary_mode_cm-1": "1390i", "enthalpy_over_the_free_reactants_at_298_K_kJ_mol": {"ωB97M-V": 145.8, "PW6B95-D3(BJ)": 132.2, "PBE0-D3(BJ)": 109.8, "r²SCAN-D4": 106.9, "range": "38.9 kJ/mol, 31% of their mean size", "signs": "agree"}, "of_which_zero_point_kJ_mol": -4.1, "entropy_at_298_K_J_mol_K": -124.0, "parting": ["Mn–C 2.45 Å, order 0.27; summed over that group's 5 donor atoms, 0.81", "H–Si 1.90 Å, order 0.43"], "forming": ["Mn–Si 2.64 Å, order 0.52", "H–C 1.42 Å, order 0.40"], "other_bonds_between_the_two": ["Mn–H 2.15 Å, order 0.12"], "charge_on_the_first_reactants_atoms_e": 0.09, "spin_on_them": 4.93, "structure_Å": "Mn 0.00 0.00 0.00; C 1.20 0.35 2.04; H 0.97 -0.25 2.92; C 2.14 0.02 1.03; H 2.77 -0.87 1.01; C 2.14 1.06 0.06; H 2.77 1.11 -0.83; C 1.19 2.04 0.48; H 0.96 2.97 -0.04; C 0.61 1.60 1.70; H -0.15 2.13 2.27; C -1.37 1.03 -1.79; H -0.82 1.90 -2.15; C -1.51 -0.18 -2.45; H -1.03 -0.46 -3.39; C -2.30 -1.06 -1.62; H -2.76 -1.99 -1.96; C -2.78 -0.27 -0.51; H -3.43 -0.62 0.29; C -2.17 0.98 -0.57; H -2.31 1.81 0.13; Si 0.21 -2.62 -0.17; H -1.17 -1.56 -0.91; H 1.52 -2.75 -0.88; H -0.62 -3.76 -0.66; H 0.47 -2.91 1.28"}], "lowest_complexes_found": [{"what": "the products' complex", "enthalpy_over_the_free_reactants_at_298_K_kJ_mol": {"ωB97M-V": 73.7, "PW6B95-D3(BJ)": 75.0, "PBE0-D3(BJ)": 61.5, "r²SCAN-D4": 70.9, "range": "13.5 kJ/mol, 19% of their mean size", "signs": "agree"}, "entropy_at_298_K_J_mol_K": -110.8, "parting": ["Mn–C 2.76 Å, order 0.11; summed over that group's 5 donor atoms, 0.34", "H–Si 2.71 Å, order 0.00"], "forming": ["Mn–Si 2.51 Å, order 0.90", "H–C 1.10 Å, order 0.91"], "charge_on_the_first_reactants_atoms_e": 0.22, "spin_on_them": 4.94}]}], "rates": {"°C": [100, 200, 300, 400], "log10_rate_constant_cm3_per_molecule_and_s": {"ωB97M-V": [-32.7, -28.5, -25.6, -23.6], "PW6B95-D3(BJ)": [-30.9, -27.0, -24.4, -22.5], "PBE0-D3(BJ)": [-27.8, -24.5, -22.4, -20.8], "r²SCAN-D4": [-27.5, -24.3, -22.1, -20.6], "range": [5.2, 4.2, 3.5, 3.0]}, "ωB97M-V_log10_chance_per_collision": [-23.3, -19.1, -16.3, -14.3], "ωB97M-V_limited_at_300_°C_by": "a saddle", "ωB97M-V_tunnelling_factor_at_the_highest_saddle": [4.0, 2.3, 1.7, 1.5]}, "doubts": ["Some of these results are doubtful; see the notes after them."], "notes_on_the_results": {"doubts": ["MnCp2 is lower as a doublet in r²SCAN-D4 (11 kJ/mol), but every method's values are for the sextet."]}, "run_times": ["search over shapes, conformers and spins, with the learned potential OrbMol-v2, 4 runs (5 to 21 atoms): 13 to 201 s each on 4 vCPUs (AMD EPYC, Intel Xeon).", "ωB97X-D3(BJ) relaxations and vibrations, and single points in four functionals, in PySCF, 2 runs (15 to 21 atoms): 1,000 to 6,559 s each on 8 vCPUs (AMD EPYC).", "ωB97X-D3(BJ) relaxations and vibrations, and single points in four functionals, in PySCF, 2 runs (5 to 11 atoms): 24 to 154 s each on 4 vCPUs (AMD EPYC).", "search for a reaction's path, with the learned potential OrbMol-v2, 2 runs (26 atoms): 636 to 1,055 s each on 16 vCPUs (AMD EPYC, Intel Xeon).", "ωB97X-D3(BJ) saddle search and vibrations, and single points in four functionals, in PySCF (26 atoms): 6,675 s on 8 vCPUs (Intel Xeon).", "ωB97X-D3(BJ) relaxation of a complex, its vibrations, and single points in four functionals, in PySCF (26 atoms): 5,474 s on 8 vCPUs (AMD EPYC)."]}